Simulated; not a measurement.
{"film": "amorphous In–Ga–Zn oxide (In:Ga:Zn = 1:1:2)", "defect": "an oxygen vacancy", "series": "Oxygen vacancies in amorphous In–Ga–Zn oxide (In:Ga:Zn = 1:1:2), from site to site", "method": "Plane-wave PAW DFT in our DFT code, at the one k-point (¼, ¼, ¼) and at the film's own fixed lattice. r²SCAN found the structures, with the middle of a smooth cutoff at 330 eV in the searches and then at 540 eV. HSE06, DD-PBE0 and HISS are single points at those structures, at 510 eV. DD-PBE0 has 1/ε∞ = 0.28 of exact exchange, by the film's calculated ε∞, and HISS is a double range-separated hybrid. An even number of electrons was relaxed without spin, and then tested for a lower magnetic state in r²SCAN, but in the hybrids only at saddles with a narrow gap. \"HSE06, relaxed\" is no single point, but has each structure converged again in HSE06. At each charge DFT relaxed starting structures about the site, and for a full shell that stayed there a learned potential proposed more. The lowest form at the site was taken, which needn't be the lowest in the cell. Where hops were searched, it then settled, step by step, into any lower minimum that it reaches with its electrons kept, either over less than 0.2 eV or, if that minimum is no hop away, by a way no higher than its lowest hop. Values are for the settled form unless they say otherwise. A vacancy lies at that O site of the perfect film which is left over when all O are matched to those by the least movement, so it can move while trapped electrons stay on some of the same metals. An ionised one often settles at another site, and its main level then includes that move. Annealing, which wasn't done, would let an ionised one find lower sites and the glass close up further about it, and so raise its levels. A hop moves an O or H by over 1.5 Å to another site, or changes what an H is bonded to. It keeps any trapped electrons at every minimum and saddle on its way, and in r²SCAN has a barrier back of at least 0.15 eV. Its barrier is r²SCAN's highest saddle over the start, with no zero-point energy or correction for images. Where it has several, those within 0.1 eV of that one were tested too, and some lower ones, as where its prefactor is large. Its rate adds the waiting time over any of them that lengthens the wait by a quarter or more in some method. An untested one may still be the slowest. A rate is along that one way, and counts no time in any minimum but the start. A hop's end may fall further. A single hop may be undone, so these aren't the activation energies of diffusion. Climbing-image nudged elastic bands (NEBs) ran towards the likeliest neighbouring minima. A saddle was sought at each hump, and any that converged was relaxed down both sides, until saddles, or NEBs with no hump, joined the two ends, or a few rounds had run. The lowest hops found are given, with each sort of end in turn. Rates are from harmonic transition-state theory with quantum modes and no thermal expansion, times Skodje and Truhlar's tunnelling factor for a parabolic barrier. A prefactor is one saddle's rate divided by exp(−barrier/kT), so it includes the zero-point energy, which the barrier leaves out. Every method's rate has r²SCAN's prefactor, in which any other mode within 15 cm⁻¹ of zero counts as 15. The modes are the whole cell's, at the lower cutoff. Structures and charges are r²SCAN's. In, Ga and Zn count as bonded to O within 2.65, 2.35 and 2.5 Å, and to H within 2.45, 2.2 and 2.25. A bond to O is broken or made if it passes that by 0.15 Å on both sides. Coordinates are in Å from the O, the vacant site, the H or the middle of two H.", "film's_making": "The film is modelled by 8 cubic, periodic and stoichiometric cells of 162 atoms, with no surface and no hydrogen of their own. A learned potential cooled each from a melt, at 30 K/ps from 1,900 to 700 K, at no pressure. Most compositions were cooled more slowly, but those like this one then tend to crystallise. r²SCAN relaxed the cells to zero pressure, though a cube keeps a shear stress of about 1 GPa, and aged them: it put a vacancy (neutral, and +2) or a proton at each O, or a hydride beside each metal atom, relaxed, undid that and relaxed again, and kept any form that was over 0.04 eV lower with no O–O or metal–metal bond. A wider search can still find lower ones. A sputtered or ALD film isn't made so, and its structure may differ.", "known_errors": "At 34 sites r²SCAN's search was repeated with twice the effort and another seed. Of their 50 lowest barriers, 37 stayed within 0.05 eV. The rest moved by a median of 24%, and three several-fold, mostly as the defect began in another form. At the full cutoff and with opposite finite differences, 12 hops' r²SCAN prefactors moved by 0.08 of a decade (root mean square; 20%), but the harmonic approximation itself wasn't tested. Converged again in cells eight times as large, in r²SCAN at the lower cutoff, 61 barriers moved by 0.10 eV (root mean square; 12% of their mean), and most where the defect rearranges the film widely. Nine more had saddles whose filled level lay over r²SCAN's conduction edge or within 0.3 eV of it, and at least four of those ionised. Even with their electrons kept at the defect, the nine fell by 25% on average (17% in HSE06 at those structures), and two by over 75%. At the same structures, 31 r²SCAN barriers differed in VASP by 0.05 eV (root mean square; 6%). Against the RPA at the same structures, 36 barriers of defects with H were on average 12% lower in r²SCAN, and 7 to 8% in HSE06 and DD-PBE0, while HISS's scattered by 12%. For 24 of bare vacancies, the root mean square difference was 5% in HSE06 and DD-PBE0, 10% in r²SCAN and 14% in HISS. ", "lab_check": "We found no measured barrier or rate that is known to be this defect's, so these values are unchecked. Models of films' anneals and transistors' drift that were built on like calculations have missed their tests against measurements.", "cell": {"atoms": "In18 Ga18 Zn36 O90", "side_Å": 12.61, "film's_density_g/cm³": 5.67}, "site": "cell 3, site 122 (InGaZn2), an O that was chosen at random, apart from its cell's others", "charges": [{"charge": "+2", "start": {"vacant_O_site_in_the_perfect_film": {"its_metals_(and_how_many_O_each_has)": "Ga at 1.91 Å (5 O), Zn at 1.96 Å (4 O), Zn at 2.06 Å (4 O), In at 2.12 Å (5 O)", "Bader_charge_e": -1.32, "electron's_potential_energy_over_the_mean_at_O_eV": 0.27}}, "search": "11 relaxations at neighbouring places, 19 NEBs and 18 saddles", "hops": [{"hop": "the vacancy moves", "saddles_on_the_way": 2, "film's_change": {"furthest_move": "O by 2.25 Å", "move_over_0.5_Å": "5 O, 4 Zn and 1 Ga", "bonds_broken": "2 In–O, 1 Ga–O and 3 Zn–O", "bonds_made": "1 In–O and 3 Zn–O"}, "saddle": {"its_unstable_mode_moves_most": "O", "moving_O's_metals": "Ga at 1.87 Å (5 O), Zn at 2.01 Å (4 O), Zn at 2.06 Å (4 O), In at 2.63 Å (5 O)", "atoms_within_3.5_Å_of_the_moving_O_xyz": "O 0.00 0.00 0.00; Ga -0.42 -0.43 -1.77; Zn 1.85 0.56 0.55; Zn -0.69 0.43 1.90; In -1.27 -2.25 0.49; O -2.36 -0.12 -1.34; O 1.15 0.57 2.46; O -2.11 -0.89 1.76; O 1.21 -0.91 -2.47; O -0.81 -2.42 -1.52; In -2.44 1.80 -0.38; O 2.95 -0.93 -0.01; O -1.84 1.95 1.72; O 2.55 1.88 -0.99; Zn 2.73 0.13 -1.90", "imaginary_wavenumber_cm⁻¹": 100}, "end": {"metals_about_the_emptied_site": "InGaZn2"}, "end_over_the_start_eV": {"r²SCAN": 0.49, "HSE06": 0.39, "DD-PBE0": 0.36, "HISS": 0.2, "HSE06, relaxed": 0.39}, "barrier_eV": {"r²SCAN": 0.8, "HSE06": 0.84, "DD-PBE0": 0.85, "HISS": 0.87, "HSE06, relaxed": 0.83}, "barrier's_range_across_methods": {"eV": 0.07, "percent_of_their_mean": 8}, "zero-point_change_eV": -0.01, "other_saddles_that_slow_it": [{"over_r²SCAN's_highest_eV": {"r²SCAN": -0.07, "HSE06": -0.17, "DD-PBE0": -0.2, "HISS": -0.33}, "imaginary_wavenumber_cm⁻¹": 86, "zero-point_change_eV": 0.05, "prefactor_THz": {"100 °C": 1.3, "250 °C": 1.8, "400 °C": 2.0}}], "rates": {"100 °C": {"prefactor_THz": 42.0, "log10_of_the_rate_per_second": {"r²SCAN": 2.1, "HSE06": 2.2, "DD-PBE0": 2.2, "HISS": 1.9, "HSE06, relaxed": 2.4}, "range_in_decades": 0.5}, "250 °C": {"prefactor_THz": 45.0, "log10_of_the_rate_per_second": {"r²SCAN": 5.1, "HSE06": 5.3, "DD-PBE0": 5.4, "HISS": 5.3, "HSE06, relaxed": 5.5}, "range_in_decades": 0.4}, "400 °C": {"prefactor_THz": 47.0, "log10_of_the_rate_per_second": {"r²SCAN": 6.7, "HSE06": 7.0, "DD-PBE0": 7.1, "HISS": 7.1, "HSE06, relaxed": 7.1}, "range_in_decades": 0.4}}, "notes": ["Its rates count the other saddle given too, while the barrier and the prefactor beside them are those of r²SCAN's highest alone. A height over it is from single points at both saddles, as the search left them, with spin tested only at a narrow gap. Relaxed HSE06 takes HSE06's."]}, {"hop": "the vacancy moves", "saddles_on_the_way": 3, "film's_change": {"furthest_move": "O by 3.20 Å", "move_over_0.5_Å": "6 O, 5 Zn, 1 Ga and 1 In", "bonds_broken": "3 In–O, 1 Ga–O and 6 Zn–O", "bonds_made": "2 In–O and 7 Zn–O"}, "saddle": {"its_unstable_mode_moves_most": "O", "moving_O's_metals": "Ga at 1.87 Å (4 O), Zn at 2.06 Å (4 O), In at 2.10 Å (5 O)", "atoms_within_3.5_Å_of_the_moving_O_xyz": "O 0.00 0.00 0.00; Ga 0.56 0.40 -1.74; Zn -0.18 0.68 1.94; In -0.65 -1.95 0.45; O 0.27 2.19 -1.28; O -1.62 -0.67 1.91; O -0.19 -2.19 -1.58; In -1.56 2.28 -0.24; Zn 2.63 -0.41 1.61; O 2.05 -0.43 -2.29; O 1.62 0.74 2.66; O -1.11 2.36 1.92; O -2.66 -2.24 -0.28", "imaginary_wavenumber_cm⁻¹": 112}, "end": {"metals_about_the_emptied_site": "In2GaZn"}, "end_over_the_start_eV": {"r²SCAN": 0.2, "HSE06": 0.21, "DD-PBE0": 0.22, "HISS": 0.26, "HSE06, relaxed": 0.19}, "barrier_eV": {"r²SCAN": 1.29, "HSE06": 1.37, "DD-PBE0": 1.4, "HISS": 1.52, "HSE06, relaxed": 1.36}, "barrier's_range_across_methods": {"eV": 0.23, "percent_of_their_mean": 17}, "zero-point_change_eV": -0.05, "rates": {"100 °C": {"prefactor_THz": 65.0, "log10_of_the_rate_per_second": {"r²SCAN": -3.7, "HSE06": -4.7, "DD-PBE0": -5.1, "HISS": -6.8, "HSE06, relaxed": -4.6}, "range_in_decades": 3.1}, "250 °C": {"prefactor_THz": 56.0, "log10_of_the_rate_per_second": {"r²SCAN": 1.3, "HSE06": 0.6, "DD-PBE0": 0.3, "HISS": -0.9, "HSE06, relaxed": 0.6}, "range_in_decades": 2.2}, "400 °C": {"prefactor_THz": 53.0, "log10_of_the_rate_per_second": {"r²SCAN": 4.0, "HSE06": 3.5, "DD-PBE0": 3.3, "HISS": 2.3, "HSE06, relaxed": 3.5}, "range_in_decades": 1.7}}}, {"hop": "the vacancy moves", "saddles_on_the_way": 2, "at_the_highest": "a rearrangement on the way", "film's_change": {"furthest_move": "O by 2.79 Å", "move_over_0.5_Å": "5 O, 6 Zn, 1 In and 1 Ga", "bonds_broken": "1 In–O, 2 Ga–O and 7 Zn–O", "bonds_made": "2 In–O, 1 Ga–O and 7 Zn–O"}, "saddle": {"its_unstable_mode_moves_most": "Ga", "moving_O's_metals": "Zn at 1.87 Å (3 O), Zn at 1.95 Å (4 O), Zn at 2.06 Å (4 O), Ga at 2.30 Å (5 O)", "atoms_within_3.5_Å_of_the_moving_O_xyz": "O 0.00 0.00 0.00; Zn 0.01 0.15 1.87; Zn 0.60 -1.85 -0.11; Zn 0.78 1.20 -1.49; Ga -1.98 0.45 -1.08; O -0.82 0.46 -2.46; O 0.16 -1.84 2.11; O -2.08 2.08 -0.12; O -2.42 -1.43 -0.92; O 2.63 -1.62 -0.10; O -0.82 1.46 2.91; O 2.48 0.49 -2.27; Ga 3.33 -0.05 0.70; O 0.82 3.09 -1.18", "imaginary_wavenumber_cm⁻¹": 82}, "end": {"metals_about_the_emptied_site": "GaZn3"}, "end_over_the_start_eV": {"r²SCAN": 0.95, "HSE06": 0.99, "DD-PBE0": 0.98, "HISS": 0.96, "HSE06, relaxed": 0.98}, "barrier_eV": {"r²SCAN": 1.41, "HSE06": 1.46, "DD-PBE0": 1.49, "HISS": 1.57, "HSE06, relaxed": 1.45}, "barrier's_range_across_methods": {"eV": 0.16, "percent_of_their_mean": 11}, "zero-point_change_eV": -0.06, "rates": {"100 °C": {"prefactor_THz": 1700.0, "log10_of_the_rate_per_second": {"r²SCAN": -3.8, "HSE06": -4.5, "DD-PBE0": -4.9, "HISS": -6.0, "HSE06, relaxed": -4.4}, "range_in_decades": 2.2}, "250 °C": {"prefactor_THz": 1500.0, "log10_of_the_rate_per_second": {"r²SCAN": 1.6, "HSE06": 1.1, "DD-PBE0": 0.8, "HISS": 0.1, "HSE06, relaxed": 1.2}, "range_in_decades": 1.6}, "400 °C": {"prefactor_THz": 1500.0, "log10_of_the_rate_per_second": {"r²SCAN": 4.6, "HSE06": 4.2, "DD-PBE0": 4.0, "HISS": 3.4, "HSE06, relaxed": 4.3}, "range_in_decades": 1.2}}, "notes": ["Its prefactor is unusually large, as the modes are much softer at the saddle. The harmonic rate may be too high, or another of its saddles may limit it."]}]}, {"charge": "0", "start": {"vacant_O_site_in_the_perfect_film": {"its_metals_(and_how_many_O_each_has)": "Ga at 1.91 Å (5 O), Zn at 1.96 Å (4 O), Zn at 2.06 Å (4 O), In at 2.12 Å (5 O)", "Bader_charge_e": -1.32, "electron's_potential_energy_over_the_mean_at_O_eV": 0.27}, "trapped_electrons": {"of_the_highest_filled_level": "In with 4 O has 19% (and gains 0.66 e), Zn with 3 O has 18% (and gains 0.38 e)", "closest_of_those_metals": "In–Zn at 2.66 Å, against 3.63 in the perfect film"}}, "search": "12 relaxations at neighbouring places, 18 NEBs and 18 saddles", "ionising": "It can give electrons to the conduction band. In r²SCAN the lowest such way found has its top 0.25 eV over the start. That is only an upper bound, and has no rate, since the band lies well over its true edge at this k-point.", "hops": "None with a converged saddle and its electrons trapped all the way was found within about 3.5 eV, which doesn't show that there is none."}], "note_on_the_runs": "A run of rough relaxations has up to four, with the time of all and the steps of the longest.", "run_times": ["rough r²SCAN relaxations of a search, in our DFT code, 6 runs (161 atoms): 273 to 390 s each on 8 vCPUs (AMD EPYC).", "rough r²SCAN bands, with their saddles and descents, in our DFT code, 37 runs (161 atoms): 97 to 1,191 s each on 8 vCPUs (AMD EPYC, Intel Xeon).", "r²SCAN saddle search and single point, in our DFT code, 4 runs (161 atoms): 275 to 441 s each on 8 vCPUs (AMD EPYC, Intel Xeon).", "single points in HSE06, DD-PBE0, HISS, with the search for lower states, in our DFT code, 6 runs (161 atoms): 34 to 54 s each on one H200.", "HSE06 saddle search and single point, in our DFT code, 3 runs (161 atoms): 26 to 34 s each on one H200.", "r²SCAN relaxation and single point, in our DFT code, 3 runs (161 atoms): 171 to 260 s each on 8 vCPUs (AMD EPYC).", "HSE06 relaxation and single point, in our DFT code, 3 runs (161 atoms): 23 to 28 s each on one H200.", "the whole cell's rough r²SCAN force constants, by finite differences, in our DFT code, 4 runs (161 atoms): 143 to 184 s each on one H200.", "the whole cell's rough r²SCAN force constants, by finite differences, in our DFT code (161 atoms): 155 s on one H100.", "single points in r²SCAN, HSE06, DD-PBE0, HISS, with the search for lower states, in our DFT code, 2 runs (161 atoms): 39 to 52 s each on one H100."]}